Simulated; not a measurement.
{"formula": "Rb3NaSi4", "space_group": "P2_1/c", "property": "orbital make-up of the electronic states", "method": {"name": "r²SCAN, with Löwdin's projections of the states", "program": "our DFT code", "known_error": "In our tests on 61 crystals, our DFT code and VASP agreed within 0.05 eV on a centre and 1 point on a share nine times in ten, but another choice of orbitals often changes a share by 10 to 60% of itself, and typically moves a centre by 0.1 eV, or by 0.3 for an early metal's d and 0.7 for a metal's p."}, "notes": ["Our DFT code projects the states on free atoms' orbitals, made orthogonal by Löwdin's method, and our own script averages over energy, so counts and shares are approximate.", "A shell's centre is the mean energy of the middle 80% of its filled states, over all its element's atoms, and its marks are the means around their 10% and 90% points. Its count includes its share of the bonds, so a formally empty shell has one too.", "Energies are from the valence-band top, and states are counted down to −17 eV. A shell may have gaps between its marks, so its centre is a mean and needn't be a level. Weight in a distant band can pull a mark far out, and the centre too.", "The shares of the highest filled and the lowest empty state are means over any states that are degenerate with them. Those within 0.3 eV can differ, since a flatter band nearby can outweigh that state.", "These states are calculated without spin–orbit coupling, which would split Rb 4p.", "The remaining notes are on the crystal's structure and ground state.", "The gap in r²SCAN is typically 20 to 30% too narrow, by our tests."], "caution": "Some of these results are doubtful; see the notes after them.", "structure": {"cell": {"a": 6.861, "b": 14.451, "c": 11.845, "beta": 114.56}, "sites": [["Rb", "4e", 0.134, 0.1423, 0.0697], ["Rb", "4e", 0.2785, 0.1148, 0.4718], ["Rb", "4e", 0.278, 0.5217, 0.2395], ["Na", "4e", 0.4256, 0.7184, 0.63], ["Si", "4e", 0.0809, 0.1912, 0.7628], ["Si", "4e", 0.1578, 0.6312, 0.9364], ["Si", "4e", 0.212, 0.5914, 0.7546], ["Si", "4e", 0.2762, 0.7498, 0.836]], "relaxed_in": "r²SCAN", "starting_structure": "a guess, made by putting other elements into another crystal's structure, and relaxing or resizing it with learned potentials"}, "values": {"filled_shells": {"Rb 4p": {"electrons_per_atom": 6.0, "centre_eV": -11.95, "lower_mark_eV": -12.2, "upper_mark_eV": -11.6}, "Si 3p": {"electrons_per_atom": 3.1, "centre_eV": -1.6, "lower_mark_eV": -6.8, "upper_mark_eV": -0.2}}, "shares_within_0.3_eV_of_the_valence_band_top_percent": {"Si 3p": 93, "the rest": 7}, "shares_within_0.3_eV_of_the_conduction_band_bottom_percent": {"Si 3p": 18, "the rest": 82}, "shares_of_the_highest_filled_state_percent": {"Si 3p": 95, "the rest": 5}, "shares_of_the_lowest_empty_state_percent": {"Si 3p": 10, "the rest": 90}}, "ground_state": {"method": "r²SCAN", "program": "our DFT code", "energy_above_hull_meV_per_atom": 0, "magnetic_order": "none"}, "notes_on_the_results": {"notes": ["The highest energy at which Rb 4p holds most of the states is −11.60 eV, and the next band begins 0.85 eV above that.", "The rest of the states lies in shells that aren't named, such as most elements' outer s, or in no orbital, as between the atoms. At the conduction-band bottom it is so large that the named shells are a poor description. Most metals' empty p shells aren't projected on, so their neighbours' counts and shares take in part of that weight."]}, "run_times": {"this_property": ["Our DFT code, r²SCAN single point with density of states (32 atoms, 36 k-points, 192-point k-mesh for the density of states): 3.0 min on 16 vCPUs (Intel Xeon)."]}}